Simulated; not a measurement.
{"film": "amorphous In–Ga–Zn oxide (In:Ga:Zn = 5:1:6)", "defect": "an oxygen vacancy", "series": "Oxygen vacancies in amorphous In–Ga–Zn oxide (In:Ga:Zn = 5:1:6), from site to site", "method": "Plane-wave PAW DFT in our DFT code, at the one k-point (¼, ¼, ¼) and at the film's own fixed lattice. r²SCAN found the structures, with the middle of a smooth cutoff at 330 eV in the searches and then at 540 eV. HSE06, DD-PBE0 and HISS are single points at those structures, at 510 eV. DD-PBE0 has 1/ε∞ = 0.256 of exact exchange, by the film's calculated ε∞, and HISS is a double range-separated hybrid. An even number of electrons was relaxed without spin, and then tested for a lower magnetic state in r²SCAN, but in the hybrids only at saddles with a narrow gap. \"HSE06, relaxed\" is no single point, but has each structure converged again in HSE06. At each charge DFT relaxed starting structures about the site, and for a full shell that stayed there a learned potential proposed more. The lowest form at the site was taken, which needn't be the lowest in the cell. Where hops were searched, it then settled, step by step, into any lower minimum that it reaches with its electrons kept, either over less than 0.2 eV or, if that minimum is no hop away, by a way no higher than its lowest hop. Values are for the settled form unless they say otherwise. A vacancy lies at that O site of the perfect film which is left over when all O are matched to those by the least movement, so it can move while trapped electrons stay on some of the same metals. An ionised one often settles at another site, and its main level then includes that move. Annealing, which wasn't done, would let an ionised one find lower sites and the glass close up further about it, and so raise its levels. A hop moves an O or H by over 1.5 Å to another site, or changes what an H is bonded to. It keeps any trapped electrons at every minimum and saddle on its way, and in r²SCAN has a barrier back of at least 0.15 eV. Its barrier is r²SCAN's highest saddle over the start, with no zero-point energy or correction for images. Where it has several, those within 0.1 eV of that one were tested too, and some lower ones, as where its prefactor is large. Its rate adds the waiting time over any of them that lengthens the wait by a quarter or more in some method. An untested one may still be the slowest. A rate is along that one way, and counts no time in any minimum but the start. A hop's end may fall further. A single hop may be undone, so these aren't the activation energies of diffusion. Climbing-image nudged elastic bands (NEBs) ran towards the likeliest neighbouring minima. A saddle was sought at each hump, and any that converged was relaxed down both sides, until saddles, or NEBs with no hump, joined the two ends, or a few rounds had run. The lowest hops found are given, with each sort of end in turn. Rates are from harmonic transition-state theory with quantum modes and no thermal expansion, times Skodje and Truhlar's tunnelling factor for a parabolic barrier. A prefactor is one saddle's rate divided by exp(−barrier/kT), so it includes the zero-point energy, which the barrier leaves out. Every method's rate has r²SCAN's prefactor, in which any other mode within 15 cm⁻¹ of zero counts as 15. The modes are the whole cell's, at the lower cutoff. Structures and charges are r²SCAN's. In, Ga and Zn count as bonded to O within 2.65, 2.35 and 2.5 Å, and to H within 2.45, 2.2 and 2.25. A bond to O is broken or made if it passes that by 0.15 Å on both sides. Coordinates are in Å from the O, the vacant site, the H or the middle of two H.", "film's_making": "The film is modelled by 7 cubic, periodic and stoichiometric cells of 162 atoms, with no surface and no hydrogen of their own. A learned potential cooled each from a melt, at 10 K/ps from 1,900 to 700 K, at no pressure. 1 more of this film's cells was dropped for beginning to crystallise. r²SCAN relaxed the cells to zero pressure, though a cube keeps a shear stress of about 1 GPa, and aged them: it put a vacancy (neutral, and +2) or a proton at each O, or a hydride beside each metal atom, relaxed, undid that and relaxed again, and kept any form that was over 0.04 eV lower with no O–O or metal–metal bond. A wider search can still find lower ones. A sputtered or ALD film isn't made so, and its structure may differ.", "known_errors": "At 34 sites r²SCAN's search was repeated with twice the effort and another seed. Of their 50 lowest barriers, 37 stayed within 0.05 eV. The rest moved by a median of 24%, and three several-fold, mostly as the defect began in another form. At the full cutoff and with opposite finite differences, 12 hops' r²SCAN prefactors moved by 0.08 of a decade (root mean square; 20%), but the harmonic approximation itself wasn't tested. Converged again in cells eight times as large, in r²SCAN at the lower cutoff, 61 barriers moved by 0.10 eV (root mean square; 12% of their mean), and most where the defect rearranges the film widely. Nine more had saddles whose filled level lay over r²SCAN's conduction edge or within 0.3 eV of it, and at least four of those ionised. Even with their electrons kept at the defect, the nine fell by 25% on average (17% in HSE06 at those structures), and two by over 75%. At the same structures, 31 r²SCAN barriers differed in VASP by 0.05 eV (root mean square; 6%). Against the RPA at the same structures, 36 barriers of defects with H were on average 12% lower in r²SCAN, and 7 to 8% in HSE06 and DD-PBE0, while HISS's scattered by 12%. For 24 of bare vacancies, the root mean square difference was 5% in HSE06 and DD-PBE0, 10% in r²SCAN and 14% in HISS. ", "lab_check": "We found no measured barrier or rate that is known to be this defect's, so these values are unchecked. Models of films' anneals and transistors' drift that were built on like calculations have missed their tests against measurements.", "cell": {"atoms": "In30 Ga6 Zn36 O90", "side_Å": 12.73, "film's_density_g/cm³": 6.14}, "site": "cell 7, site 121 (In2Ga), an O that was chosen at random, apart from its cell's others, but its defect then led to a lower form of the cell, in which it needn't be a typical one", "charges": [{"charge": "+2", "start": {"vacant_O_site_in_the_perfect_film": {"its_metals_(and_how_many_O_each_has)": "Ga at 1.82 Å (4 O), In at 2.13 Å (5 O), In at 2.19 Å (5 O)", "Bader_charge_e": -1.29, "electron's_potential_energy_over_the_mean_at_O_eV": 0.09}}, "search": "10 relaxations at neighbouring places, 14 NEBs and 10 saddles", "hops": [{"hop": "the vacancy moves", "saddles_on_the_way": 1, "film's_change": {"furthest_move": "O by 2.19 Å", "move_over_0.5_Å": "4 O, 1 Ga and 1 In", "bonds_broken": "2 In–O and 2 Zn–O", "bonds_made": "2 In–O, 1 Ga–O and 1 Zn–O"}, "saddle": {"its_unstable_mode_moves_most": "O", "moving_O's_metals": "Ga at 1.81 Å (4 O), In at 2.33 Å (6 O)", "atoms_within_3.5_Å_of_the_moving_O_xyz": "O 0.00 0.00 0.00; Ga 1.20 -1.23 -0.54; In -1.77 -1.49 0.31; In -0.29 2.18 -1.56; O -0.10 -2.72 -0.58; O -2.53 0.14 1.38; O 0.19 1.89 2.44; O -0.12 0.75 -3.06; In 0.72 0.07 3.08; O 3.04 -1.06 0.10; O 1.75 -1.60 -2.25; O -2.58 -0.81 -1.92; Zn -2.89 1.74 0.40; Zn 1.16 3.00 1.17", "imaginary_wavenumber_cm⁻¹": 94}, "end": {"metals_about_the_emptied_site": "In3Ga"}, "end_over_the_start_eV": {"r²SCAN": -0.55, "HSE06": -0.61, "DD-PBE0": -0.61, "HISS": -0.7, "HSE06, relaxed": -0.61}, "barrier_eV": {"r²SCAN": 0.29, "HSE06": 0.34, "DD-PBE0": 0.35, "HISS": 0.42, "HSE06, relaxed": 0.35}, "barrier's_range_across_methods": {"eV": 0.13, "percent_of_their_mean": 37}, "zero-point_change_eV": -0.03, "rates": {"100 °C": {"prefactor_THz": 15.0, "log10_of_the_rate_per_second": {"r²SCAN": 9.2, "HSE06": 8.5, "DD-PBE0": 8.4, "HISS": 7.4, "HSE06, relaxed": 8.5}, "range_in_decades": 1.8}, "250 °C": {"prefactor_THz": 14.0, "log10_of_the_rate_per_second": {"r²SCAN": 10.3, "HSE06": 9.8, "DD-PBE0": 9.8, "HISS": 9.0, "HSE06, relaxed": 9.8}, "range_in_decades": 1.3}, "400 °C": {"prefactor_THz": 13.0, "log10_of_the_rate_per_second": {"r²SCAN": 10.9, "HSE06": 10.5, "DD-PBE0": 10.5, "HISS": 9.9, "HSE06, relaxed": 10.5}, "range_in_decades": 1.0}}}, {"hop": "the vacancy moves", "saddles_on_the_way": 1, "at_the_highest": "a rearrangement on the way", "film's_change": {"furthest_move": "O by 1.99 Å", "move_over_0.5_Å": "3 O", "bonds_broken": "3 In–O and 1 Zn–O", "bonds_made": "2 In–O"}, "saddle": {"its_unstable_mode_moves_most": "O", "moving_O's_metals": "Ga at 1.83 Å (4 O), In at 2.12 Å (4 O)", "atoms_within_3.5_Å_of_the_moving_O_xyz": "O 0.00 0.00 0.00; Ga 1.16 0.71 -1.22; In -2.10 0.05 -0.24; In 0.57 1.54 2.11; O -2.20 -1.11 1.55; In 0.46 -2.89 -0.41; O 2.22 0.32 2.00; O 1.13 -0.23 -2.85; O 3.02 0.63 -0.70; O 0.97 2.43 -1.79; Zn 3.01 -0.86 0.68; O -2.53 1.90 0.60; O 2.34 -2.11 -0.74", "imaginary_wavenumber_cm⁻¹": 119}, "end": {"metals_about_the_emptied_site": "In2GaZn"}, "end_over_the_start_eV": {"r²SCAN": 0.27, "HSE06": 0.32, "DD-PBE0": 0.32, "HISS": 0.37}, "barrier_eV": {"r²SCAN": 0.49, "HSE06": 0.56, "DD-PBE0": 0.56, "HISS": 0.65, "HSE06, relaxed": 0.54}, "barrier's_range_across_methods": {"eV": 0.15, "percent_of_their_mean": 27}, "zero-point_change_eV": -0.01, "rates": {"100 °C": {"prefactor_THz": 11.0, "log10_of_the_rate_per_second": {"r²SCAN": 6.3, "HSE06": 5.5, "DD-PBE0": 5.4, "HISS": 4.3, "HSE06, relaxed": 5.8}, "range_in_decades": 2.0}, "250 °C": {"prefactor_THz": 10.0, "log10_of_the_rate_per_second": {"r²SCAN": 8.3, "HSE06": 7.7, "DD-PBE0": 7.6, "HISS": 6.8, "HSE06, relaxed": 7.8}, "range_in_decades": 1.5}, "400 °C": {"prefactor_THz": 10.0, "log10_of_the_rate_per_second": {"r²SCAN": 9.3, "HSE06": 8.8, "DD-PBE0": 8.8, "HISS": 8.2, "HSE06, relaxed": 9.0}, "range_in_decades": 1.1}}, "notes": ["At the end, relaxing in HSE06 led to another structure, with a move of 0.7 Å, so that has no value."]}, {"hop": "the vacancy moves", "saddles_on_the_way": 3, "at_the_highest": "a rearrangement on the way", "film's_change": {"furthest_move": "O by 2.87 Å", "move_over_0.5_Å": "6 O and 1 Zn", "bonds_broken": "3 In–O and 3 Zn–O", "bonds_made": "2 In–O, 1 Ga–O and 3 Zn–O"}, "saddle": {"its_unstable_mode_moves_most": "O", "moving_O's_metals": "In at 2.00 Å (4 O), In at 2.06 Å (4 O), Zn at 2.39 Å (5 O)", "atoms_within_3.5_Å_of_the_moving_O_xyz": "O 0.00 0.00 0.00; In -0.91 -1.57 0.84; In 1.48 -0.44 -1.37; Zn -1.36 0.37 -1.93; O -0.24 2.03 -1.50; Ga -0.09 2.53 0.26; O -1.32 2.08 1.56; O 1.74 2.23 0.88; O 0.15 -0.61 -2.94; O -1.76 -2.43 -0.92; Zn 1.91 0.93 2.35; O 0.34 -2.57 2.01; O 2.80 -1.95 -0.74", "imaginary_wavenumber_cm⁻¹": 86}, "end": {"metals_about_the_emptied_site": "In2Zn2"}, "end_over_the_start_eV": {"r²SCAN": 0.98, "HSE06": 0.95, "DD-PBE0": 0.95, "HISS": 0.89, "HSE06, relaxed": 0.95}, "barrier_eV": {"r²SCAN": 1.17, "HSE06": 1.14, "DD-PBE0": 1.15, "HISS": 1.14, "HSE06, relaxed": 1.12}, "barrier's_range_across_methods": {"eV": 0.05, "percent_of_their_mean": 5}, "zero-point_change_eV": 0.02, "other_saddles_that_slow_it": [{"over_r²SCAN's_highest_eV": {"r²SCAN": -0.01, "HSE06": -0.07, "DD-PBE0": -0.07, "HISS": -0.16}, "imaginary_wavenumber_cm⁻¹": 42, "zero-point_change_eV": 0.06, "prefactor_THz": {"100 °C": 0.42, "250 °C": 0.57, "400 °C": 0.66}}], "rates": {"100 °C": {"prefactor_THz": 12.0, "log10_of_the_rate_per_second": {"r²SCAN": -4.1, "HSE06": -3.0, "DD-PBE0": -3.0, "HISS": -2.4, "HSE06, relaxed": -2.7}, "range_in_decades": 1.7}, "250 °C": {"prefactor_THz": 14.0, "log10_of_the_rate_per_second": {"r²SCAN": 0.6, "HSE06": 1.3, "DD-PBE0": 1.3, "HISS": 2.0, "HSE06, relaxed": 1.6}, "range_in_decades": 1.4}, "400 °C": {"prefactor_THz": 16.0, "log10_of_the_rate_per_second": {"r²SCAN": 3.1, "HSE06": 3.7, "DD-PBE0": 3.7, "HISS": 4.3, "HSE06, relaxed": 3.9}, "range_in_decades": 1.2}}, "notes": ["Its rates count the other saddle given too, while the barrier and the prefactor beside them are those of r²SCAN's highest alone. A height over it is from single points at both saddles, as the search left them, with spin tested only at a narrow gap. Relaxed HSE06 takes HSE06's."]}]}, {"charge": "0", "start": {"vacant_O_site_in_the_perfect_film": {"its_metals_(and_how_many_O_each_has)": "Ga at 1.82 Å (4 O), In at 2.13 Å (5 O), In at 2.19 Å (5 O)", "Bader_charge_e": -1.29, "electron's_potential_energy_over_the_mean_at_O_eV": 0.09}, "trapped_electrons": {"of_the_highest_filled_level": "In with 3 O has 20% (and gains 0.67 e), Ga with 4 O has 9% (and gains 0.28 e)", "closest_of_those_metals": "In–Ga at 2.95 Å, against 3.35 in the perfect film"}}, "search": "11 relaxations at neighbouring places, 12 NEBs and 13 saddles", "ionising": "It can give electrons to the conduction band. In r²SCAN the lowest such way found has its top 0.00 eV over the start. That is only an upper bound, and has no rate, since the band lies well over its true edge at this k-point.", "hops": "None with a converged saddle and its electrons trapped all the way was found within about 3.5 eV, which doesn't show that there is none."}], "note_on_the_runs": "A run of rough relaxations has up to four, with the time of all and the steps of the longest.", "run_times": ["rough r²SCAN relaxations of a search, in our DFT code, 12 runs (161 atoms): 156 to 517 s each on 8 vCPUs (AMD EPYC).", "rough r²SCAN bands, with their saddles and descents, in our DFT code, 76 runs (161 atoms): 115 to 1,867 s each on 8 vCPUs (AMD EPYC, Intel Xeon).", "r²SCAN saddle search and single point, in our DFT code, 3 runs (161 atoms): 239 to 361 s each on 8 vCPUs (AMD EPYC).", "single points in HSE06, DD-PBE0, HISS, with the search for lower states, in our DFT code, 6 runs (161 atoms): 35 to 54 s each on one H200.", "HSE06 saddle search and single point, in our DFT code, 3 runs (161 atoms): 28 to 34 s each on one H200.", "r²SCAN relaxation and single point, in our DFT code, 4 runs (161 atoms): 185 to 245 s each on 8 vCPUs (AMD EPYC).", "HSE06 relaxation and single point, in our DFT code, 3 runs (161 atoms): 19 to 22 s each on one H200.", "the whole cell's rough r²SCAN force constants, by finite differences, in our DFT code, 4 runs (161 atoms): 146 to 151 s each on one H200.", "the whole cell's rough r²SCAN force constants, by finite differences, in our DFT code (161 atoms): 159 s on one H100.", "single points in r²SCAN, HSE06, DD-PBE0, HISS, with the search for lower states, in our DFT code, 2 runs (161 atoms): 48 to 57 s each on one H100."]}